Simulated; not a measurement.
{"material": "Pnma TlAgTe(101) on Fm-3m PbSe(100)", "family": "junctions of semiconductors and insulators", "design": {"substrate": "PbSe", "film": "TlAgTe", "fit": 1}, "method": "One abrupt interface between two stoichiometric slabs in vacuum, at 0 K, with the film strained to the substrate. Indices are on the axes of each space group's standard setting. Each crystal was relaxed beforehand in r²SCAN+rVV10 in VASP. The learned potential PET-MAD ranked its faces and endings, and with D3 chose the arrangement, and but for magnetic metals and some other magnets set the film's thinning and inner displacements and each slab's far face, which DFT holds as they are. r²SCAN+rVV10 in our DFT code (PAW, 480 eV, dipole correction) relaxed up to 6 Å on each side of the interface, and the same atoms of each slab alone, for up to three pairs of endings. The values are those of the pair with the highest work of separation less the cost of its two cuts, which is the potential's. Band edges are those of the unstrained bulk crystals in HSE06, plus any spin–orbit shift, lined up by the atoms' potentials in each slab's middle, and followed to the interface along any field there. The spin–orbit shifts of PbSe and TlAgTe are HSE06's own, on that build. They're how far the whole zone's edges move, against the mean potential, when the coupling is turned on.", "check_against_measurements": {"summary": "The valence offsets were compared with published measurements on 103 pairs, whatever face was measured, and the conduction offsets on 40, many of them derived from measured gaps. They were 0.91 and 0.93 eV off (root mean square). Half of the valence offsets were within 0.38 eV, but 19 missed by over 1 eV, and the worst by 3.9 eV. Sorted afterwards, those with a face that is said to be made neutral by a partly filled plane, or with a warning of a field, did no better than predicting no change, and those with a gap of over 6 eV were about 1.2 eV off. The work and the dipole are unchecked. About a fifth of the library was added after this comparison: most of its magnets, ordered alloys and semimetals, every crystal of over 24 atoms, and those with Pr, Nd or a noble gas.", "properties": {"valence offset": {"bar": "missed, with a mean error in a change of 0.92 eV, against a bar of 0.35 and 1.76 for predicting no change", "least_change_taken_as_resolved": "0.95 eV"}, "conduction offset": {"bar": "missed, with a mean error in a change of 0.70 eV, against a bar of 0.35 and 1.42 for predicting no change", "least_change_taken_as_resolved": "0.95 eV"}}}, "known_limit": "Our DFT code often warns that a k-mesh, which is shifted off Γ, lacks the crystal's symmetry. For 107 bulk crystals with that warning, the HSE06 gaps were within 0.1 eV of VASP's. Its effect on the slabs is untested.", "warnings": ["Nothing tests how far the two crystals would react in time, or whether this interface could be grown. Other faces, endings or oxygen contents can give very different values."], "caution": "Some of these results are doubtful; see the notes after them.", "substrate": {"formula": "PbSe", "space_group": "Fm-3m", "lattice_lengths_A": [6.145, 6.145, 6.145], "face": "(100)", "cells_in_the_ending": 1, "outer_planes_before_relaxing": "PbSe, PbSe at 3.1 Å", "on_the_relaxed_bare_face": "each element's outermost atom lies at a depth of 0.0 Å for Se and 0.1 Å for Pb", "hse06_gap_eV": 0.15, "r2scan_rvv10_gap_without_spin_orbit_coupling_eV": 0.57, "spin_orbit_coupling_included": true, "bare_ionisation_energy_eV": 4.52, "bare_electron_affinity_eV": 4.37}, "film": {"formula": "TlAgTe", "space_group": "Pnma", "lattice_lengths_A": [8.725, 4.876, 7.83], "face": "(101)", "cells_in_the_ending": 1, "outer_planes_before_relaxing": "Tl₂Te, Ag at 0.5 Å, AgTe at 1.5 Å, AgTe at 2.4 Å", "on_the_relaxed_bare_face": "each element's outermost atom lies at a depth of 0.0 Å for Tl, 0.2 Å for Te and 1.4 Å for Ag", "note": "The lattice lengths are the unstrained crystal's, and the bare levels the strained film's.", "hse06_gap_eV": 0.79, "r2scan_rvv10_gap_without_spin_orbit_coupling_eV": 0.83, "spin_orbit_coupling_included": true, "bare_ionisation_energy_eV": 4.4, "bare_electron_affinity_eV": 3.61}, "fit": "2 cells of TlAgTe(101) on 6 of PbSe(100), with [010] along [01-3], in 113.3 Å² and 192 atoms; the film is strained by +3.8% and −4.5% in the plane and +0.9% along its normal", "values": {"valence_offset_eV": 0.03, "conduction_offset_eV": 0.67, "work_of_separation_J_per_m2": 0.44, "shortest_distance_across_A": 3.14, "interface_dipole_eV": -0.09, "alignment": "between types I and II, as the two valence edges are nearly level"}, "standard_errors": {}, "definitions": {"valence_offset_eV": "The film's valence edge less the substrate's.", "conduction_offset_eV": "The film's conduction edge less the substrate's.", "work_of_separation_J_per_m2": "The energy to part the interface into two relaxed slabs, with the film still strained.", "shortest_distance_across_A": "The shortest distance between an atom of the substrate and one of the film.", "interface_dipole_eV": "How far joining raises the film's levels against the substrate's, from where a common vacuum level puts them."}, "search": ["the learned potential PET-MAD, with D3's dispersion, relaxed 32 placings, and has a work of separation of 0.43 J/m² for this one", "PbSe ends, before relaxing and in one cell of its face, in PbSe, PbSe at 3.1 Å", "TlAgTe ends, before relaxing and in one cell of its face, in Tl₂Te, Ag at 0.5 Å, AgTe at 1.5 Å, AgTe at 2.4 Å"], "other_endings": [], "bonding": "shortest distance across 3.14 Å (Tl–Se, the film's atom first); contacts within 1.17 times their covalent radii and 0.7 Å of both atoms' shortest: Te–Pb 0.9 per nm² at 3.23 Å", "structure": {"cell_A": [[4.345, 8.69, 0.0], [-8.69, 8.69, 0.0], [0.0, 0.0, 60.48]], "symbols": "Pb Se Pb Se Pb Se Pb Se Pb Se Pb Se Pb Se Pb Se Pb Se Pb Se Pb Se Pb Se Pb Se Pb Se Pb Se Pb Se Pb Se Pb Se Pb Se Pb Se Pb Se Pb Se Pb Se Pb Se Pb Se Pb Se Pb Se Pb Se Pb Se Pb Se Pb Se Pb Se Pb Se Pb Se Pb Se Pb Se Pb Se Pb Se Pb Se Pb Se Pb Se Pb Se Pb Se Pb Se Pb Se Pb Se Pb Se Pb Se Tl Tl Te Ag Ag Te Te Ag Ag Te Tl Tl Tl Tl Te Ag Ag Te Te Ag Ag Te Tl Tl Tl Tl Te Ag Ag Te Te Ag Ag Te Tl Tl Tl Tl Te Ag Ag Te Te Ag Ag Te Tl Tl Tl Tl Te Ag Ag Te Te Ag Ag Te Tl Tl Tl Tl Te Ag Ag Te Te Ag Ag Te Tl Tl Tl Tl Te Ag Ag Te Te Ag Ag Te Tl Tl Tl Tl Te Ag Ag Te Te Ag Ag Te Tl Tl", "substrate_atoms": 96, "positions_from_the_learned_potential_A": [[-2.18, 6.52, 7.17], [-0.0, 13.03, 7.15], [-0.0, 13.04, 10.05], [-2.18, 6.51, 10.06], [-2.17, 6.52, 13.26], [-4.35, 4.35, 13.26], [-4.35, 4.35, 16.33], [-2.17, 6.52, 16.33], [-2.17, 6.52, 19.4], [-4.35, 4.35, 19.4], [-4.35, 4.35, 22.48], [-2.17, 6.52, 22.48], [-2.21, 6.52, 25.64], [-0.03, 13.04, 25.66], [-0.11, 13.14, 28.58], [-2.22, 6.46, 28.56], [-2.18, 10.86, 7.17], [-4.35, 8.68, 7.15], [-4.35, 8.69, 10.05], [-2.18, 10.86, 10.06], [-2.17, 10.86, 13.26], [-4.35, 8.69, 13.26], [-4.35, 8.69, 16.33], [-2.17, 10.86, 16.33], [-2.17, 10.86, 19.4], [-4.35, 8.69, 19.4], [-4.35, 8.69, 22.48], [-2.17, 10.86, 22.48], [-2.21, 10.82, 25.66], [-4.36, 8.67, 25.51], [-4.35, 8.71, 28.72], [-2.16, 10.79, 28.54], [-2.18, 15.21, 7.17], [-4.35, 13.03, 7.15], [-4.35, 13.04, 10.05], [-2.18, 15.2, 10.06], [-6.52, 6.52, 13.26], [-4.35, 13.04, 13.26], [-4.35, 13.04, 16.33], [-6.52, 6.52, 16.33], [-6.52, 6.52, 19.4], [-4.35, 13.04, 19.4], [-4.35, 13.04, 22.48], [-6.52, 6.52, 22.48], [-6.54, 6.55, 25.61], [-4.33, 13.01, 25.65], [-4.14, 13.03, 28.7], [-2.18, 15.22, 28.51], [-6.52, 10.86, 7.17], [-4.35, 17.37, 7.15], [4.34, 8.69, 10.05], [-6.52, 10.86, 10.06], [-6.52, 10.86, 13.26], [0.0, 0.0, 13.26], [0.0, 0.0, 16.33], [-6.52, 10.86, 16.33], [-6.52, 10.86, 19.4], [0.0, 0.0, 19.4], [0.0, 0.0, 22.48], [-6.52, 10.86, 22.48], [-6.49, 10.87, 25.64], [4.32, 8.7, 25.68], [-0.06, 0.2, 28.62], [-6.53, 10.86, 28.55], [2.17, 6.52, 7.17], [-0.0, 4.34, 7.15], [-0.0, 4.34, 10.05], [2.17, 6.51, 10.06], [2.17, 6.52, 13.26], [0.0, 4.35, 13.26], [0.0, 4.35, 16.33], [2.17, 6.52, 16.33], [2.17, 6.52, 19.4], [0.0, 4.35, 19.4], [0.0, 4.35, 22.48], [2.17, 6.52, 22.48], [2.21, 6.47, 25.74], [-0.01, 4.33, 25.75], [0.06, 4.38, 28.69], [2.18, 6.49, 28.64], [2.17, 10.86, 7.17], [-0.0, 8.68, 7.15], [-0.0, 8.69, 10.05], [2.17, 10.86, 10.06], [-2.17, 2.17, 13.26], [0.0, 8.69, 13.26], [0.0, 8.69, 16.33], [-2.17, 2.17, 16.33], [-2.17, 2.17, 19.4], [0.0, 8.69, 19.4], [0.0, 8.69, 22.48], [-2.17, 2.17, 22.48], [-2.18, 2.2, 25.67], [0.02, 8.65, 25.68], [0.08, 8.66, 28.56], [2.13, 10.85, 28.57], [-4.35, 10.77, 53.04], [-0.29, 6.33, 53.33], [-1.38, 9.51, 52.96], [-8.0, 9.2, 51.73], [-3.06, 7.61, 51.66], [2.81, 7.63, 51.83], [-5.46, 8.74, 50.59], [0.44, 8.75, 50.79], [-5.69, 11.48, 49.74], [-1.18, 6.84, 49.4], [-2.29, 9.98, 49.31], [2.03, 5.75, 48.94], [1.37, 8.53, 47.23], [-4.98, 8.48, 47.11], [-6.16, 11.55, 46.95], [-1.81, 7.17, 46.69], [-5.8, 14.06, 45.71], [-1.72, 9.81, 45.7], [0.41, 6.33, 44.79], [-4.2, 10.77, 44.78], [0.49, 8.97, 43.8], [-6.01, 8.94, 43.54], [3.66, 7.66, 43.38], [-2.69, 7.61, 43.26], [-3.48, 10.47, 41.35], [1.04, 6.07, 41.24], [-0.14, 9.14, 41.08], [-6.65, 9.11, 40.82], [-1.96, 7.31, 39.83], [-6.57, 11.75, 39.83], [-4.43, 8.27, 38.91], [1.81, 8.36, 38.91], [-4.36, 10.91, 37.93], [0.01, 6.53, 37.66], [-1.18, 9.6, 37.5], [-7.53, 9.55, 37.38], [2.67, 8.02, 35.64], [-3.88, 8.08, 35.36], [-5.02, 11.22, 35.21], [-0.32, 6.52, 34.85], [-6.91, 9.49, 33.92], [-0.67, 9.3, 34.1], [1.86, 6.19, 32.83], [-3.05, 10.43, 33.08], [1.85, 9.02, 32.87], [-4.7, 8.52, 31.82], [-5.92, 11.69, 31.65], [-1.7, 7.24, 31.64], [-2.18, 15.11, 53.04], [1.88, 10.67, 53.33], [-3.55, 5.16, 52.96], [-5.83, 13.54, 51.73], [-0.88, 11.96, 51.66], [0.64, 3.29, 51.83], [-3.29, 13.09, 50.59], [-1.73, 4.4, 50.79], [-3.52, 15.82, 49.74], [0.99, 11.18, 49.4], [-4.46, 5.63, 49.31], [-0.14, 1.41, 48.94], [-0.81, 4.18, 47.23], [-2.8, 12.83, 47.11], [-3.99, 15.89, 46.95], [0.36, 11.51, 46.69], [-7.98, 9.72, 45.71], [-3.9, 5.46, 45.7], [-1.76, 1.99, 44.79], [-6.38, 6.42, 44.78], [-1.68, 4.63, 43.8], [-3.84, 13.28, 43.54], [1.49, 3.31, 43.38], [-0.51, 11.96, 43.26], [-5.65, 6.12, 41.35], [-1.13, 1.73, 41.24], [-2.32, 4.8, 41.08], [-4.48, 13.45, 40.82], [0.21, 11.65, 39.83], [-4.4, 16.09, 39.83], [-2.26, 12.61, 38.91], [-0.36, 4.02, 38.91], [-6.53, 6.56, 37.93], [-2.17, 2.19, 37.66], [-3.36, 5.25, 37.5], [-5.36, 13.9, 37.38], [0.36, 3.6, 35.56], [-1.74, 12.46, 35.34], [-2.74, 15.63, 35.17], [1.36, 11.03, 35.0], [-4.5, 13.73, 33.92], [-2.8, 4.98, 34.04], [-0.28, 1.79, 32.3], [-5.19, 5.99, 32.93], [-0.34, 4.53, 32.69], [-2.6, 12.84, 31.76], [-3.65, 15.94, 31.59], [0.49, 11.55, 31.67]], "relaxed_positions_A": [[-2.18, 6.52, 7.17], [-0.0, 13.03, 7.15], [-0.0, 13.04, 10.05], [-2.18, 6.51, 10.06], [-2.17, 6.52, 13.26], [-4.35, 4.35, 13.26], [-4.35, 4.35, 16.33], [-2.17, 6.52, 16.33], [-2.17, 6.52, 19.4], [-4.35, 4.35, 19.4], [-4.35, 4.35, 22.48], [-2.17, 6.52, 22.48], [-2.19, 6.54, 25.61], [-0.03, 13.05, 25.65], [-0.12, 13.16, 28.55], [-2.23, 6.48, 28.57], [-2.18, 10.86, 7.17], [-4.35, 8.68, 7.15], [-4.35, 8.69, 10.05], [-2.18, 10.86, 10.06], [-2.17, 10.86, 13.26], [-4.35, 8.69, 13.26], [-4.35, 8.69, 16.33], [-2.17, 10.86, 16.33], [-2.17, 10.86, 19.4], [-4.35, 8.69, 19.4], [-4.35, 8.69, 22.48], [-2.17, 10.86, 22.48], [-2.19, 10.83, 25.65], [-4.36, 8.69, 25.54], [-4.34, 8.73, 28.64], [-2.15, 10.79, 28.58], [-2.18, 15.21, 7.17], [-4.35, 13.03, 7.15], [-4.35, 13.04, 10.05], [-2.18, 15.2, 10.06], [-6.52, 6.52, 13.26], [-4.35, 13.04, 13.26], [-4.35, 13.04, 16.33], [-6.52, 6.52, 16.33], [-6.52, 6.52, 19.4], [-4.35, 13.04, 19.4], [-4.35, 13.04, 22.48], [-6.52, 6.52, 22.48], [-6.53, 6.58, 25.59], [-4.31, 13.02, 25.64], [-4.21, 13.07, 28.6], [-2.19, 15.24, 28.53], [-6.52, 10.86, 7.17], [-4.35, 17.37, 7.15], [4.34, 8.69, 10.05], [-6.52, 10.86, 10.06], [-6.52, 10.86, 13.26], [0.0, 0.0, 13.26], [0.0, 0.0, 16.33], [-6.52, 10.86, 16.33], [-6.52, 10.86, 19.4], [0.0, 0.0, 19.4], [0.0, 0.0, 22.48], [-6.52, 10.86, 22.48], [-6.48, 10.88, 25.61], [4.33, 8.72, 25.65], [-0.07, 0.19, 28.57], [-6.53, 10.88, 28.57], [2.17, 6.52, 7.17], [-0.0, 4.34, 7.15], [-0.0, 4.34, 10.05], [2.17, 6.51, 10.06], [2.17, 6.52, 13.26], [0.0, 4.35, 13.26], [0.0, 4.35, 16.33], [2.17, 6.52, 16.33], [2.17, 6.52, 19.4], [0.0, 4.35, 19.4], [0.0, 4.35, 22.48], [2.17, 6.52, 22.48], [2.22, 6.5, 25.69], [-0.0, 4.35, 25.71], [0.06, 4.41, 28.62], [2.21, 6.5, 28.64], [2.17, 10.86, 7.17], [-0.0, 8.68, 7.15], [-0.0, 8.69, 10.05], [2.17, 10.86, 10.06], [-2.17, 2.17, 13.26], [0.0, 8.69, 13.26], [0.0, 8.69, 16.33], [-2.17, 2.17, 16.33], [-2.17, 2.17, 19.4], [0.0, 8.69, 19.4], [0.0, 8.69, 22.48], [-2.17, 2.17, 22.48], [-2.18, 2.22, 25.63], [0.02, 8.66, 25.66], [0.07, 8.72, 28.53], [2.14, 10.88, 28.59], [-4.35, 10.76, 53.03], [-0.29, 6.31, 53.31], [-1.38, 9.5, 52.95], [-8.0, 9.19, 51.72], [-3.06, 7.6, 51.65], [2.82, 7.62, 51.81], [-5.46, 8.73, 50.58], [0.44, 8.74, 50.78], [-5.69, 11.47, 49.73], [-1.18, 6.83, 49.39], [-2.29, 9.96, 49.3], [2.03, 5.74, 48.92], [1.37, 8.52, 47.21], [-4.97, 8.47, 47.1], [-6.16, 11.54, 46.94], [-1.81, 7.16, 46.68], [-5.8, 14.05, 45.7], [-1.72, 9.8, 45.69], [0.41, 6.32, 44.77], [-4.2, 10.76, 44.77], [0.49, 8.96, 43.79], [-6.01, 8.93, 43.53], [3.66, 7.65, 43.37], [-2.68, 7.6, 43.25], [-3.48, 10.46, 41.34], [1.04, 6.06, 41.22], [-0.14, 9.13, 41.06], [-6.65, 9.1, 40.8], [-1.96, 7.3, 39.82], [-6.57, 11.73, 39.81], [-4.43, 8.26, 38.89], [1.81, 8.35, 38.89], [-4.35, 10.9, 37.91], [0.01, 6.52, 37.65], [-1.18, 9.59, 37.49], [-7.53, 9.54, 37.37], [2.63, 7.99, 35.63], [-3.91, 8.06, 35.3], [-5.02, 11.23, 35.21], [-0.27, 6.48, 34.83], [-6.88, 9.47, 33.91], [-0.65, 9.27, 34.16], [1.84, 6.18, 32.77], [-2.96, 10.37, 33.03], [1.83, 9.02, 32.87], [-4.68, 8.52, 31.84], [-5.9, 11.67, 31.6], [-1.68, 7.25, 31.56], [-2.18, 15.1, 53.03], [1.88, 10.66, 53.31], [-3.55, 5.15, 52.95], [-5.82, 13.53, 51.72], [-0.88, 11.95, 51.65], [0.64, 3.27, 51.81], [-3.29, 13.08, 50.58], [-1.73, 4.39, 50.78], [-3.52, 15.81, 49.73], [0.99, 11.17, 49.39], [-4.46, 5.62, 49.3], [-0.14, 1.4, 48.92], [-0.8, 4.17, 47.21], [-2.8, 12.81, 47.1], [-3.99, 15.88, 46.94], [0.37, 11.5, 46.68], [-7.97, 9.7, 45.7], [-3.9, 5.45, 45.69], [-1.76, 1.97, 44.77], [-6.37, 6.41, 44.77], [-1.68, 4.61, 43.79], [-3.84, 13.27, 43.53], [1.49, 3.3, 43.37], [-0.51, 11.95, 43.25], [-5.65, 6.11, 41.34], [-1.13, 1.72, 41.22], [-2.31, 4.79, 41.06], [-4.48, 13.44, 40.8], [0.22, 11.64, 39.82], [-4.4, 16.08, 39.81], [-2.26, 12.6, 38.89], [-0.36, 4.01, 38.89], [-6.53, 6.55, 37.91], [-2.17, 2.17, 37.65], [-3.36, 5.24, 37.49], [-5.36, 13.89, 37.37], [0.33, 3.53, 35.5], [-1.72, 12.48, 35.25], [-2.8, 15.64, 35.18], [1.37, 11.05, 34.98], [-4.55, 13.74, 33.91], [-2.76, 4.98, 34.03], [-0.27, 1.75, 32.33], [-5.1, 5.96, 32.83], [-0.34, 4.5, 32.64], [-2.58, 12.83, 31.81], [-3.58, 15.9, 31.5], [0.5, 11.5, 31.6]], "largest_force_eV_per_A": 0.042}, "notes_on_the_results": {"warnings": ["Spin–orbit coupling may close or invert PbSe's gap, so its edges may be out by a few tenths of an eV.", "The comparison with measurements had no search of the whole zone, and took every spin–orbit shift from r²SCAN, so it doesn't test how the edges of PbSe and TlAgTe are found here."]}, "run_times": ["structure search with the learned potential PET-MAD and D3 (192 atoms): 203 s on 16 vCPUs (AMD EPYC).", "r²SCAN+rVV10 potentials and edges of a bulk crystal in our DFT code, 2 runs (2 to 12 atoms): 4 to 13 s each on 16 vCPUs (AMD EPYC).", "HSE06 band edges of a bulk crystal in our DFT code, 2 runs (2 to 12 atoms): 6 to 20 s each on 16 vCPUs (AMD EPYC).", "r²SCAN+rVV10 relaxation of a slab in our DFT code, 3 runs (96 to 192 atoms): 88 to 2,588 s each on 16 vCPUs (AMD EPYC, Intel Xeon).", "r²SCAN+rVV10 single point of a slab in our DFT code, 3 runs (96 to 192 atoms): 31 to 279 s each on 16 vCPUs (AMD EPYC).", "HSE06 band edges of PbSe, at listed points and over the zone, in our DFT code (2 atoms): 9 s on 16 vCPUs (Intel Xeon).", "HSE06 band edges of PbSe over the zone, without and with spin–orbit coupling, each started from r²SCAN, in our DFT code (2 atoms): 41 s on 16 vCPUs (Intel Xeon).", "HSE06 band edges of TlAgTe, at listed points and over the zone, in our DFT code (12 atoms): 21 s on 16 vCPUs (AMD EPYC).", "HSE06 band edges of TlAgTe over the zone, without and with spin–orbit coupling, each started from r²SCAN, in our DFT code (12 atoms): 387 s on 16 vCPUs (Intel Xeon)."]}